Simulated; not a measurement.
{"series": "Adsorption of compounds of C on amorphous Si₃N₄ with 4.3 NH₂ and 4.3 NH per nm²", "what_changes": "the ligands", "about": "These values are gathered from the members' own records, and the series may have further members that aren't given here. A pair of members is compared in the methods that have both. The methods disagree on it if two put it in opposite orders, each by more than any stated margin, and it's otherwise too close to tell if one is within that margin. Signs are counted likewise. A percentage is null where the mean size is within the margin. Agreement between methods doesn't show that they're right.", "quantities": [{"quantity": "adsorption energy, in eV", "methods_and_checks": ["Plane-wave PAW DFT, with one adsorbate in a periodic slab's cell. A learned potential proposed the poses, r²SCAN+rVV10 relaxed the best, and the other functionals took its lowest structure, which they relaxed again on metals and left as it was elsewhere, so another form may be lower in them. Each value is for the lowest structure found in which the adsorbate stays whole, counted from the clean slab and the free adsorbate, and is negative for binding. A member that reacted in every start, or in effect in its lowest structure, is missing. Reactions weren't searched for and no barrier was calculated, so a member with no remark on a lower product may be only metastable too. Members can also differ in their cell, as each one's coverage shows, and unlike surfaces in their slab's thickness and in how fully they're ended."], "members": [{"member": "CH4", "note": "0.9 per nm²; no bond to the surface; counted from a metastable form of the clean slab; its class is unchecked against measurements", "r²SCAN+rVV10": -0.2, "rev-vdW-DF2": -0.18, "RPBE-D3": -0.21, "HSE06-D3": -0.22, "ωB97M-V": -0.22}, {"member": "CHF3", "note": "0.9 per nm²; no bond to the surface; counted from a metastable form of the clean slab; its class is unchecked against measurements", "r²SCAN+rVV10": -0.57, "rev-vdW-DF2": -0.5, "RPBE-D3": -0.49, "HSE06-D3": -0.52, "ωB97M-V": -0.59}, {"member": "CF4", "note": "0.9 per nm²; no bond to the surface, reaching below the outermost atoms; counted from a metastable form of the clean slab; its class is unchecked against measurements", "r²SCAN+rVV10": -0.31, "rev-vdW-DF2": -0.19, "RPBE-D3": -0.18, "HSE06-D3": -0.21, "ωB97M-V": -0.29}], "agreement": {"margin": 0.05, "all methods": {"on_each_member's_sign": {"agree": 3, "disagree": 0}, "on_each_pair's_order": {"agree": 2, "disagree": 0, "too_close_to_tell": 1}}, "rev-vdW-DF2 against r²SCAN+rVV10": {"on_each_member's_sign": {"agree": 3, "disagree": 0}, "on_each_pair's_order": {"agree": 2, "disagree": 0, "too_close_to_tell": 1}, "mean_difference": 0.07, "mean_absolute_difference_as_percent_of_the_mean_size": 19.4, "mean_absolute_difference_in_changes_between_members_as_percent_of_their_mean_size": 27.0}, "RPBE-D3 against r²SCAN+rVV10": {"on_each_member's_sign": {"agree": 3, "disagree": 0}, "on_each_pair's_order": {"agree": 2, "disagree": 0, "too_close_to_tell": 1}, "mean_difference": 0.0667, "mean_absolute_difference_as_percent_of_the_mean_size": 20.4, "mean_absolute_difference_in_changes_between_members_as_percent_of_their_mean_size": 37.8}, "HSE06-D3 against r²SCAN+rVV10": {"on_each_member's_sign": {"agree": 3, "disagree": 0}, "on_each_pair's_order": {"agree": 2, "disagree": 0, "too_close_to_tell": 1}, "mean_difference": 0.0433, "mean_absolute_difference_as_percent_of_the_mean_size": 15.7, "mean_absolute_difference_in_changes_between_members_as_percent_of_their_mean_size": 32.4}, "ωB97M-V against r²SCAN+rVV10": {"on_each_member's_sign": {"agree": 3, "disagree": 0}, "on_each_pair's_order": {"agree": 3, "disagree": 0}, "mean_difference": -0.00667, "mean_absolute_difference_as_percent_of_the_mean_size": 5.6, "mean_absolute_difference_in_changes_between_members_as_percent_of_their_mean_size": 10.8}}}]}